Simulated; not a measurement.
{"formula": "KSrCuF6", "space_group": "P312", "property": "refractive index and optical absorption", "method": {"name": "r²SCAN by independent particles, moved to HSE06's gap, without excitons, local fields, phonons or spin–orbit coupling", "program": "dft", "known_error": "We have no test on magnets, and in our tests on 54 other crystals with direct gaps over 1.2 eV, it missed the refractive index measured below the gap by 3% on average."}, "notes": ["In a magnet one shift for all transitions is crude, and those within an ion's own shell, which colour many such crystals, are missing.", "The onsets share the error of HSE06's gap. In our tests on 44 magnetic insulators of 3d metals, HSE06 missed the measured gap, mostly an edge of absorption, by 0.7 eV on average, and was usually too wide.", "The remaining notes are on the crystal's structure and ground state.", "r²SCAN can choose the wrong magnetic order, or give one to a crystal that really has none."], "caution": "The crystal's structure or ground state is in some doubt; see the notes after the results.", "structure": {"cell": {"a": 5.779, "c": 4.964}, "sites": [["K", "1a", 0, 0, 0], ["Sr", "1d", "1/3", "2/3", 0.5], ["Cu", "1e", "2/3", "1/3", 0], ["F", "6l", 0.4128, 0.0522, 0.777]], "relaxed_in": "r²SCAN", "starting_structure": "a guess, made by putting other elements into a known structure and scaling its cell"}, "values": {"refractive_index_at_long_wavelengths": 1.51, "electronic_permittivity": 2.27, "refractive_index_at_589_nm": 1.53, "birefringence_at_long_wavelengths": 0.005, "birefringence_at_589_nm": 0.004, "abbe_number": 27, "onset_of_direct_absorption_at_1_per_μm_eV": 4.29, "onset_above_band_gap_eV": 0.02, "onset_of_direct_absorption_at_10_per_μm_eV": 4.29, "direct_absorption_at_589_nm_per_μm": 0, "efficiency_of_an_ideal_solar_cell_0.5_μm_thick_by_direct_absorption_percent": 0.0}, "ground_state": {"method": "r²SCAN", "program": "dft", "energy_above_hull_meV_per_atom": 86, "magnetic_order": "antiferromagnetic"}, "notes_on_the_results": {"notes": ["Every transition is moved up by 1.97 eV, which makes the least direct gap 4.29 eV, as in HSE06. That is also its band gap, to within 0.02 eV.", "The transition across r²SCAN's least direct gap is weak: its Kane energy 2|p|²/m is 0.02 eV, as a mean over polarisations (0.00 across c and 0.05 along c). Several states lie at each end, and the Kane energy is summed over those at one end. The first transition at that point whose mean Kane energy is 1 eV or more lies 2.28 eV higher. But absorption is strong just above that gap, so the transition across the least direct gap doesn't describe the edge.", "Up to 11 eV, the mean ε₂, smoothed by 0.1 eV, has peaks of 1.1 at 4.7 eV, 1.7 at 5.3 eV and 7.6 at 6.6 eV.", "The remaining notes are on the crystal's structure and ground state.", "Without a U, the gap in r²SCAN of a compound with moments on an open d shell can be several times too narrow."]}, "run_times": {"this_property": ["HSE06 single point with band energies (18 atoms, 24 k-points, bands at 3 k-points, spin-polarised): 42 s on 16 vCPUs (AMD EPYC).", "r²SCAN single point with independent-particle optics (18 atoms, 196 k-points, 150 bands, k·p interpolation between the k-points, spin-polarised): 70 s on 16 vCPUs (Intel Xeon).", "r²SCAN single point with independent-particle optics (18 atoms, 196 k-points, 1 k-point for the optics, 37 empty bands, spin-polarised): 62 s on 16 vCPUs (Intel Xeon).", "Together these used 46 vCPU-minutes."]}}